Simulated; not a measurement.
{"series": "Vacancies, alone or with a guest, diffusing along the (101) twin boundary of ZrO2 (monoclinic)", "what_changes": "the moving element or its charge", "about": "These values are gathered from the members' own records, and the series may have further members that aren't given here. A pair of members is compared in the methods that have both. The methods disagree on it if two put it in opposite orders, each by more than any stated margin, and it's otherwise too close to tell if one is within that margin. Signs are counted likewise. A percentage is null where the mean size is within the margin. Agreement between methods doesn't show that they're right.", "quantities": [{"quantity": "migration barrier in the easiest direction, in eV", "methods_and_checks": ["r²SCAN forms and saddles in the DFT code, from a learned potential's search, with the other methods as single points on those structures, scaled to their own lattices. They're at 0 K, with one defect in a small periodic cell. Each migration barrier counts from the lowest state in its own cell, so a boundary that binds the mover can have a higher one than the crystal and still carry more. A migration barrier leaves out the cost of forming the defect. A charged cell has no correction for its images. No antisites were sought. DD-PBE0 is a dielectric-dependent hybrid, whose share of exact exchange, 0.206, is one over r²SCAN's electronic permittivity of the host. This sort missed its lab check, of migration barriers in oxides. The mean error of r²SCAN was 2.69 eV for 6 measured activation energies, none in HfO₂ (75% of their size, with all of ours too low). Differences between movers in one oxide were off by 2.33 eV, or 166% of their measured size. A measured one can include the cost of forming the defect, which a migration barrier doesn't."], "members": [{"member": "the O vacancy, at charge +2", "r²SCAN": 0.75, "HSE06": 0.78, "DD-PBE0": 0.77, "PBEsol": 0.69}, {"member": "the O vacancy, at charge 0", "note": "For the O vacancy, at the boundary: the final single point at its highest point along [-101] is magnetic, which lowers it by 0.10 eV in r²SCAN, and it wasn't relaxed in that state.", "r²SCAN": 1.44, "HSE06": 1.64, "DD-PBE0": 1.61, "PBEsol": 1.22}], "agreement": {"margin": 0.05, "all methods": {"on_each_member's_sign": {"agree": 2, "disagree": 0}, "on_each_pair's_order": {"agree": 1, "disagree": 0}}, "HSE06 against r²SCAN": {"on_each_member's_sign": {"agree": 2, "disagree": 0}, "on_each_pair's_order": {"agree": 1, "disagree": 0}, "mean_difference": 0.115, "mean_absolute_difference_as_percent_of_the_mean_size": 10.5, "mean_absolute_difference_in_changes_between_members_as_percent_of_their_mean_size": 24.6}, "DD-PBE0 against r²SCAN": {"on_each_member's_sign": {"agree": 2, "disagree": 0}, "on_each_pair's_order": {"agree": 1, "disagree": 0}, "mean_difference": 0.095, "mean_absolute_difference_as_percent_of_the_mean_size": 8.7, "mean_absolute_difference_in_changes_between_members_as_percent_of_their_mean_size": 21.7}, "PBEsol against r²SCAN": {"on_each_member's_sign": {"agree": 2, "disagree": 0}, "on_each_pair's_order": {"agree": 1, "disagree": 0}, "mean_difference": -0.14, "mean_absolute_difference_as_percent_of_the_mean_size": 12.8, "mean_absolute_difference_in_changes_between_members_as_percent_of_their_mean_size": 23.2}}}, {"quantity": "migration barrier in the easiest direction less the perfect crystal's, in eV", "methods_and_checks": ["r²SCAN forms and saddles in the DFT code, from a learned potential's search, with the other methods as single points on those structures, scaled to their own lattices. They're at 0 K, with one defect in a small periodic cell. Each migration barrier counts from the lowest state in its own cell, so a boundary that binds the mover can have a higher one than the crystal and still carry more. A migration barrier leaves out the cost of forming the defect. A charged cell has no correction for its images. No antisites were sought. DD-PBE0 is a dielectric-dependent hybrid, whose share of exact exchange, 0.206, is one over r²SCAN's electronic permittivity of the host. This sort missed its lab check, of migration barriers in oxides. The mean error of r²SCAN was 2.69 eV for 6 measured activation energies, none in HfO₂ (75% of their size, with all of ours too low). Differences between movers in one oxide were off by 2.33 eV, or 166% of their measured size. A measured one can include the cost of forming the defect, which a migration barrier doesn't."], "members": [{"member": "the O vacancy, at charge +2", "r²SCAN": 0.05, "HSE06": 0.03, "DD-PBE0": 0.03, "PBEsol": 0.01}, {"member": "the O vacancy, at charge 0", "note": "For the O vacancy, at the boundary: the final single point at its highest point along [-101] is magnetic, which lowers it by 0.10 eV in r²SCAN, and it wasn't relaxed in that state. For the O vacancy, in the perfect crystal: the final single point at its highest point in any direction is magnetic, which lowers it by 0.13 eV in r²SCAN, 0.13 eV in HSE06 and 0.14 eV in DD-PBE0, and it wasn't relaxed in that state.", "r²SCAN": -0.12, "HSE06": -0.09, "DD-PBE0": -0.1, "PBEsol": -0.2}], "agreement": {"margin": 0.05, "all methods": {"on_each_member's_sign": {"agree": 1, "disagree": 0, "too_close_to_tell": 1}, "on_each_pair's_order": {"agree": 1, "disagree": 0}}, "HSE06 against r²SCAN": {"on_each_member's_sign": {"agree": 1, "disagree": 0, "too_close_to_tell": 1}, "on_each_pair's_order": {"agree": 1, "disagree": 0}, "mean_difference": 0.005, "mean_absolute_difference_as_percent_of_the_mean_size": 29.4, "mean_absolute_difference_in_changes_between_members_as_percent_of_their_mean_size": 29.4}, "DD-PBE0 against r²SCAN": {"on_each_member's_sign": {"agree": 1, "disagree": 0, "too_close_to_tell": 1}, "on_each_pair's_order": {"agree": 1, "disagree": 0}, "mean_difference": 0.0, "mean_absolute_difference_as_percent_of_the_mean_size": 23.5, "mean_absolute_difference_in_changes_between_members_as_percent_of_their_mean_size": 23.5}, "PBEsol against r²SCAN": {"on_each_member's_sign": {"agree": 1, "disagree": 0, "too_close_to_tell": 1}, "on_each_pair's_order": {"agree": 1, "disagree": 0}, "mean_difference": -0.06, "mean_absolute_difference_as_percent_of_the_mean_size": 70.6, "mean_absolute_difference_in_changes_between_members_as_percent_of_their_mean_size": 23.5}}}]}